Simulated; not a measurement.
{"material": "P4₂/mnm MgF₂(100) on C2/m HgCdO₂(11-1)", "family": "junctions of semiconductors and insulators", "design": {"substrate": "HgCdO2", "film": "MgF2", "fit": 1}, "method": "One abrupt interface between two stoichiometric slabs in vacuum, at 0 K, with the film strained to the substrate. Indices are on the axes of each space group's standard setting. Each crystal was relaxed beforehand in r²SCAN+rVV10 in VASP. The learned potential PET-MAD ranked its faces and endings, and with D3 chose the arrangement, and but for magnetic metals and some other magnets set the film's thinning and inner displacements and each slab's far face, which DFT holds as they are. r²SCAN+rVV10 in our DFT code (PAW, 480 eV, dipole correction) relaxed up to 6 Å on each side of the interface, and the same atoms of each slab alone, for up to three pairs of endings. The values are those of the pair with the highest work of separation less the cost of its two cuts, which is the potential's less what the bare slabs gain in DFT. Band edges are those of the unstrained bulk crystals in HSE06, plus any spin–orbit shift from r²SCAN in VASP, lined up by the atoms' potentials in each slab's middle, and followed to the interface along any field there.", "check_against_measurements": {"summary": "The valence offsets were compared with published measurements on 103 pairs, whatever face was measured, and the conduction offsets on 40, many of them derived from measured gaps. They were 0.91 and 0.93 eV off (root mean square). Half of the valence offsets were within 0.38 eV, but 19 missed by over 1 eV, and the worst by 3.9 eV. Sorted afterwards, those with a face that is said to be made neutral by a partly filled plane, or with a warning of a field, did no better than predicting no change, and those with a gap of over 6 eV were about 1.2 eV off. The work and the dipole are unchecked. About a fifth of the library was added after this comparison: most of its magnets, ordered alloys and semimetals, every crystal of over 24 atoms, and those with Pr, Nd or a noble gas.", "properties": {"valence offset": {"bar": "missed, with a mean error in a change of 0.92 eV, against a bar of 0.35 and 1.76 for predicting no change", "least_change_taken_as_resolved": "0.95 eV"}, "conduction offset": {"bar": "missed, with a mean error in a change of 0.70 eV, against a bar of 0.35 and 1.42 for predicting no change", "least_change_taken_as_resolved": "0.95 eV"}}}, "known_limit": "Our DFT code often warns that a k-mesh, which is shifted off Γ, lacks the crystal's symmetry. For 107 bulk crystals with that warning, the HSE06 gaps were within 0.1 eV of VASP's. Its effect on the slabs is untested.", "warnings": ["Nothing tests how far the two crystals would react in time, or whether this interface could be grown. Other faces, endings or oxygen contents can give very different values."], "substrate": {"formula": "HgCdO2", "space_group": "C2/m", "lattice_lengths_A": [6.019, 3.463, 6.466], "face": "(11-1)", "cells_in_the_ending": 1, "outer_planes_before_relaxing": "O, HgCd at 0.6 Å, O at 1.1 Å, O at 2.8 Å", "on_the_relaxed_bare_face": "each element's outermost atom lies at a depth of 0.0 Å for O, 0.4 Å for Hg and 0.5 Å for Cd", "hse06_gap_eV": 1.85, "r2scan_rvv10_gap_without_spin_orbit_coupling_eV": 0.79, "spin_orbit_coupling_included": true, "bare_ionisation_energy_eV": 6.23, "bare_electron_affinity_eV": 4.38}, "film": {"formula": "MgF2", "space_group": "P4_2/mnm", "lattice_lengths_A": [4.586, 4.586, 3.027], "face": "(100)", "cells_in_the_ending": 1, "outer_planes_before_relaxing": "F, Mg at 0.9 Å, F at 1.8 Å, F at 2.3 Å", "on_the_relaxed_bare_face": "each element's outermost atom lies at a depth of 0.0 Å for F and 1.0 Å for Mg", "note": "The lattice lengths are the unstrained crystal's, and the bare levels the strained film's.", "hse06_gap_eV": 9.63, "r2scan_rvv10_gap_without_spin_orbit_coupling_eV": 8.14, "spin_orbit_coupling_included": false, "bare_ionisation_energy_eV": 11.64, "bare_electron_affinity_eV": 2.01}, "fit": "5 cells of MgF₂(100) on 3 of HgCdO₂(11-1), with [012] along [011], in 69.1 Å² and 216 atoms; the film is strained by +3.2% and −3.5% in the plane and +0.3% along its normal", "values": {"valence_offset_eV": -4.25, "conduction_offset_eV": 3.53, "work_of_separation_J_per_m2": 0.54, "shortest_distance_across_A": 2.05, "interface_dipole_eV": 1.16, "alignment": "straddling (type I), with the lower conduction edge in HgCdO₂ and the higher valence edge in HgCdO₂"}, "standard_errors": {}, "definitions": {"valence_offset_eV": "The film's valence edge less the substrate's.", "conduction_offset_eV": "The film's conduction edge less the substrate's.", "work_of_separation_J_per_m2": "The energy to part the interface into two relaxed slabs, with the film still strained.", "shortest_distance_across_A": "The shortest distance between an atom of the substrate and one of the film.", "interface_dipole_eV": "How far joining raises the film's levels against the substrate's, from where a common vacuum level puts them."}, "search": ["the learned potential PET-MAD, with D3's dispersion, relaxed 32 placings, and has a work of separation of 0.51 J/m² for this one", "HgCdO₂ ends, before relaxing and in one cell of its face, in O, HgCd at 0.6 Å, O at 1.1 Å, O at 2.8 Å", "MgF₂ ends, before relaxing and in one cell of its face, in F, Mg at 0.9 Å, F at 1.8 Å, F at 2.3 Å"], "other_endings": [], "bonding": "shortest distance across 2.05 Å (Mg–O, the film's atom first); contacts within 1.17 times their covalent radii and 0.7 Å of both atoms' shortest: Mg–O 2.9 per nm² at 2.05–2.13 Å", "structure": {"cell_A": [[3.127, 6.635, 0.0], [-7.289, 6.635, 0.0], [0.0, 0.0, 53.76]], "symbols": "O Hg Cd O O Hg Cd O O Hg Cd O O Hg Cd O O Hg Cd O O Hg Cd O O Hg Cd O O Hg Cd O O Hg Cd O O Hg Cd O O Hg Cd O O Hg Cd O O Hg Cd O O Hg Cd O O Hg Cd O O Hg Cd O O Hg Cd O O Hg Cd O O Hg Cd O O Hg Cd O O Hg Cd O O Hg Cd O O Hg Cd O O Hg Cd O F Mg F F Mg F F Mg F F Mg F F Mg F F Mg F F Mg F F Mg F F Mg F F Mg F F Mg F F Mg F F Mg F F Mg F F Mg F F Mg F F Mg F F Mg F F Mg F F Mg F F Mg F F Mg F F Mg F F Mg F F Mg F F Mg F F Mg F F Mg F F Mg F F Mg F F Mg F F Mg F F Mg F F Mg F F Mg F F Mg F F Mg F F Mg F F Mg F F Mg F", "substrate_atoms": 96, "positions_from_the_learned_potential_A": [[-5.1, 5.25, 6.65], [-1.78, 7.18, 7.03], [-3.7, 10.59, 7.15], [-1.94, 9.11, 7.46], [-3.69, 10.78, 9.43], [-3.86, 12.68, 9.9], [-1.96, 9.35, 9.82], [-3.69, 7.94, 10.36], [-1.95, 9.7, 12.1], [-5.25, 4.97, 12.66], [-3.69, 8.29, 12.66], [-1.95, 6.87, 13.22], [-3.68, 8.71, 14.93], [-3.85, 10.61, 15.49], [-1.94, 7.29, 15.49], [-4.02, 12.51, 16.06], [-1.94, 7.71, 17.76], [-2.11, 9.62, 18.33], [-4.02, 12.93, 18.33], [-2.28, 11.52, 18.89], [-3.66, 6.72, 20.59], [-3.83, 8.62, 21.16], [-5.4, 5.3, 21.16], [-4.0, 10.52, 21.72], [-5.37, 5.68, 23.45], [-2.1, 7.57, 23.95], [-3.99, 10.91, 24.02], [-2.23, 9.47, 24.45], [-4.02, 11.37, 26.3], [-3.86, 6.43, 26.6], [-2.25, 9.69, 26.75], [-0.24, 8.19, 27.57], [1.84, 5.25, 6.65], [-5.25, 7.18, 7.03], [0.12, 3.95, 7.15], [-5.41, 9.11, 7.46], [0.13, 4.14, 9.43], [-0.05, 6.04, 9.9], [-5.43, 9.35, 9.82], [0.12, 1.31, 10.36], [-5.43, 9.7, 12.1], [1.69, 4.97, 12.66], [0.13, 1.65, 12.66], [-5.42, 6.87, 13.22], [0.14, 2.07, 14.93], [-0.03, 3.97, 15.49], [-5.42, 7.29, 15.49], [-0.21, 5.88, 16.06], [-5.41, 7.71, 17.76], [-5.58, 9.62, 18.33], [-0.2, 6.3, 18.33], [1.54, 4.88, 18.89], [-7.14, 6.72, 20.59], [-0.02, 1.99, 21.16], [1.55, 5.3, 21.16], [-0.19, 3.89, 21.72], [1.55, 5.66, 23.42], [-5.56, 7.58, 23.94], [-0.21, 4.24, 23.95], [-5.77, 9.48, 24.42], [-0.24, 4.51, 26.2], [-7.26, 6.64, 26.95], [-5.72, 9.82, 26.69], [-3.98, 8.4, 26.74], [-1.63, 5.25, 6.65], [1.69, 7.18, 7.03], [-3.35, 3.95, 7.15], [-1.59, 2.47, 7.46], [-3.34, 4.14, 9.43], [-3.52, 6.04, 9.9], [-1.61, 2.71, 9.82], [-0.22, 7.94, 10.36], [-1.61, 3.07, 12.1], [-1.78, 4.97, 12.66], [-0.22, 8.29, 12.66], [1.52, 6.87, 13.22], [-0.21, 8.71, 14.93], [-3.51, 3.97, 15.49], [1.53, 7.29, 15.49], [-3.68, 5.88, 16.06], [1.54, 7.71, 17.76], [-1.76, 2.98, 18.33], [-3.67, 6.3, 18.33], [-1.93, 4.88, 18.89], [-0.19, 6.72, 20.59], [-0.36, 8.62, 21.16], [-1.93, 5.3, 21.16], [-3.66, 3.89, 21.72], [-1.95, 5.67, 23.45], [1.37, 7.53, 23.96], [-3.65, 4.24, 24.0], [-1.94, 2.78, 24.5], [-3.71, 4.45, 26.38], [-0.23, 6.35, 26.88], [-1.89, 3.06, 26.75], [-0.07, 1.89, 27.68], [-4.17, 9.56, 47.11], [-2.54, 9.68, 46.12], [-3.39, 8.06, 45.29], [-3.22, 10.76, 44.65], [-5.03, 10.95, 43.78], [-1.82, 8.47, 42.9], [-4.32, 9.79, 42.36], [-2.53, 9.63, 41.47], [-3.45, 8.16, 40.56], [-3.24, 10.81, 40.07], [-5.02, 10.95, 39.17], [-1.81, 8.44, 38.26], [-4.31, 9.76, 37.77], [-2.53, 9.63, 36.87], [-3.45, 8.16, 35.96], [-3.24, 10.81, 35.47], [-5.02, 10.95, 34.57], [-1.81, 8.46, 33.72], [-4.32, 9.79, 33.17], [-2.47, 9.59, 32.33], [-3.46, 8.08, 31.54], [-3.19, 10.72, 30.96], [-4.97, 10.91, 30.08], [-2.14, 8.76, 29.24], [-1.88, 5.58, 47.11], [-0.25, 5.7, 46.12], [-1.1, 4.08, 45.29], [-0.93, 6.78, 44.65], [-2.73, 6.97, 43.78], [0.47, 4.48, 42.9], [-2.03, 5.8, 42.36], [-0.24, 5.64, 41.47], [-1.16, 4.18, 40.56], [-0.95, 6.83, 40.07], [-2.73, 6.97, 39.17], [0.48, 4.46, 38.26], [-2.02, 5.78, 37.77], [-0.24, 5.64, 36.87], [-1.16, 4.18, 35.96], [-0.95, 6.83, 35.47], [-2.73, 6.97, 34.57], [0.47, 4.5, 33.66], [-2.01, 5.83, 33.07], [-0.25, 5.66, 32.14], [-1.04, 4.08, 31.32], [-0.93, 6.78, 30.5], [-2.82, 7.14, 30.03], [0.85, 4.23, 28.86], [0.41, 1.6, 47.11], [-5.25, 8.35, 46.12], [-6.1, 6.73, 45.29], [-5.93, 9.43, 44.65], [-0.44, 2.99, 43.78], [-4.53, 7.14, 42.9], [0.26, 1.82, 42.36], [-5.24, 8.3, 41.47], [-6.16, 6.83, 40.56], [1.34, 2.85, 40.07], [-0.44, 2.99, 39.17], [-4.52, 7.11, 38.26], [0.27, 1.8, 37.77], [-5.24, 8.3, 36.87], [-6.16, 6.83, 35.96], [1.34, 2.85, 35.47], [-0.44, 2.99, 34.57], [-4.55, 7.14, 33.72], [0.22, 1.86, 33.12], [-5.27, 8.31, 32.32], [-6.17, 6.8, 31.45], [-5.86, 9.31, 30.73], [-0.34, 2.81, 29.59], [-4.47, 6.88, 29.1], [-4.58, 4.25, 47.11], [-2.96, 4.37, 46.12], [-0.68, 9.38, 45.29], [-3.64, 5.45, 44.65], [-5.44, 5.64, 43.78], [-2.24, 3.16, 42.9], [-4.74, 4.48, 42.36], [-2.95, 4.32, 41.47], [-0.74, 9.48, 40.56], [-3.66, 5.51, 40.07], [-5.44, 5.65, 39.17], [-2.23, 3.13, 38.26], [-4.73, 4.46, 37.77], [-2.95, 4.32, 36.87], [-0.74, 9.48, 35.96], [-3.66, 5.51, 35.47], [-5.44, 5.65, 34.57], [-2.22, 3.15, 33.68], [-4.67, 4.49, 33.14], [-2.84, 4.24, 32.2], [-0.7, 9.4, 31.37], [-3.55, 5.41, 30.81], [-5.4, 5.62, 30.17], [-2.15, 3.4, 29.07], [0.83, 6.91, 47.11], [2.46, 7.03, 46.12], [1.61, 5.4, 45.29], [-1.35, 1.47, 44.65], [-0.03, 8.3, 43.78], [-4.11, 12.45, 42.9], [0.68, 7.13, 42.36], [2.47, 6.97, 41.47], [1.55, 5.5, 40.56], [-1.37, 1.53, 40.07], [-0.03, 8.3, 39.17], [-4.1, 12.42, 38.26], [0.69, 7.11, 37.77], [2.47, 6.97, 36.87], [1.55, 5.5, 35.96], [-1.37, 1.53, 35.47], [-0.03, 8.3, 34.57], [-4.13, 12.46, 33.66], [0.63, 7.17, 33.06], [2.41, 7.04, 32.19], [1.56, 5.47, 31.37], [-1.37, 1.4, 30.55], [-0.18, 8.52, 29.62], [-3.83, 12.06, 29.08]], "relaxed_positions_A": [[-5.1, 5.25, 6.65], [-1.78, 7.18, 7.03], [-3.7, 10.59, 7.15], [-1.94, 9.11, 7.46], [-3.69, 10.78, 9.43], [-3.86, 12.68, 9.9], [-1.96, 9.35, 9.82], [-3.69, 7.94, 10.36], [-1.95, 9.7, 12.1], [-5.25, 4.97, 12.66], [-3.69, 8.29, 12.66], [-1.95, 6.87, 13.22], [-3.68, 8.71, 14.93], [-3.85, 10.61, 15.49], [-1.94, 7.29, 15.49], [-4.02, 12.51, 16.06], [-1.94, 7.71, 17.76], [-2.11, 9.62, 18.33], [-4.02, 12.93, 18.33], [-2.28, 11.52, 18.89], [-3.66, 6.72, 20.59], [-3.83, 8.62, 21.16], [-5.4, 5.3, 21.16], [-4.0, 10.52, 21.72], [-5.37, 5.68, 23.45], [-2.1, 7.58, 23.95], [-3.99, 10.92, 24.01], [-2.23, 9.48, 24.45], [-4.03, 11.38, 26.29], [-3.86, 6.44, 26.6], [-2.27, 9.72, 26.74], [-0.21, 8.18, 27.59], [1.84, 5.25, 6.65], [-5.25, 7.18, 7.03], [0.12, 3.95, 7.15], [-5.41, 9.11, 7.46], [0.13, 4.14, 9.43], [-0.05, 6.04, 9.9], [-5.43, 9.35, 9.82], [0.12, 1.31, 10.36], [-5.43, 9.7, 12.1], [1.69, 4.97, 12.66], [0.13, 1.65, 12.66], [-5.42, 6.87, 13.22], [0.14, 2.07, 14.93], [-0.03, 3.97, 15.49], [-5.42, 7.29, 15.49], [-0.21, 5.88, 16.06], [-5.41, 7.71, 17.76], [-5.58, 9.62, 18.33], [-0.2, 6.3, 18.33], [1.54, 4.88, 18.89], [-7.14, 6.72, 20.59], [-0.02, 1.99, 21.16], [1.55, 5.3, 21.16], [-0.19, 3.89, 21.72], [1.55, 5.66, 23.42], [-5.56, 7.58, 23.95], [-0.21, 4.25, 23.94], [-5.77, 9.49, 24.42], [-0.25, 4.51, 26.19], [-7.27, 6.65, 26.96], [-5.73, 9.83, 26.68], [-3.98, 8.41, 26.74], [-1.63, 5.25, 6.65], [1.69, 7.18, 7.03], [-3.35, 3.95, 7.15], [-1.59, 2.47, 7.46], [-3.34, 4.14, 9.43], [-3.52, 6.04, 9.9], [-1.61, 2.71, 9.82], [-0.22, 7.94, 10.36], [-1.61, 3.07, 12.1], [-1.78, 4.97, 12.66], [-0.22, 8.29, 12.66], [1.52, 6.87, 13.22], [-0.21, 8.71, 14.93], [-3.51, 3.97, 15.49], [1.53, 7.29, 15.49], [-3.68, 5.88, 16.06], [1.54, 7.71, 17.76], [-1.76, 2.98, 18.33], [-3.67, 6.3, 18.33], [-1.93, 4.88, 18.89], [-0.19, 6.72, 20.59], [-0.36, 8.62, 21.16], [-1.93, 5.3, 21.16], [-3.66, 3.89, 21.72], [-1.95, 5.67, 23.46], [1.37, 7.54, 23.96], [-3.65, 4.25, 23.99], [-1.94, 2.79, 24.5], [-3.72, 4.45, 26.41], [-0.23, 6.34, 26.89], [-1.9, 3.07, 26.74], [-0.06, 1.9, 27.7], [-4.16, 9.56, 47.1], [-2.54, 9.68, 46.12], [-3.39, 8.06, 45.29], [-3.22, 10.76, 44.65], [-5.02, 10.95, 43.78], [-1.82, 8.47, 42.9], [-4.32, 9.78, 42.36], [-2.53, 9.62, 41.47], [-3.45, 8.16, 40.56], [-3.24, 10.81, 40.07], [-5.02, 10.95, 39.17], [-1.81, 8.44, 38.26], [-4.31, 9.76, 37.77], [-2.53, 9.62, 36.87], [-3.45, 8.16, 35.96], [-3.24, 10.81, 35.47], [-5.02, 10.95, 34.56], [-1.8, 8.45, 33.72], [-4.31, 9.79, 33.17], [-2.47, 9.59, 32.32], [-3.46, 8.08, 31.53], [-3.19, 10.72, 30.96], [-4.97, 10.92, 30.08], [-2.14, 8.76, 29.24], [-1.87, 5.58, 47.1], [-0.25, 5.7, 46.12], [-1.1, 4.08, 45.29], [-0.93, 6.78, 44.65], [-2.73, 6.97, 43.78], [0.47, 4.48, 42.9], [-2.03, 5.8, 42.36], [-0.24, 5.64, 41.47], [-1.16, 4.18, 40.56], [-0.95, 6.83, 40.07], [-2.73, 6.97, 39.17], [0.48, 4.46, 38.26], [-2.02, 5.78, 37.77], [-0.24, 5.64, 36.87], [-1.16, 4.18, 35.96], [-0.95, 6.83, 35.47], [-2.73, 6.97, 34.56], [0.47, 4.5, 33.65], [-2.01, 5.83, 33.07], [-0.24, 5.65, 32.13], [-1.02, 4.08, 31.32], [-0.92, 6.79, 30.5], [-2.81, 7.13, 30.02], [0.84, 4.25, 28.87], [0.42, 1.6, 47.1], [-5.25, 8.35, 46.12], [-6.1, 6.73, 45.29], [-5.93, 9.43, 44.65], [-0.44, 2.99, 43.78], [-4.53, 7.14, 42.9], [0.26, 1.82, 42.36], [-5.23, 8.3, 41.47], [-6.16, 6.83, 40.56], [1.34, 2.85, 40.07], [-0.44, 2.99, 39.17], [-4.52, 7.11, 38.26], [0.27, 1.8, 37.77], [-5.23, 8.3, 36.87], [-6.16, 6.83, 35.96], [1.34, 2.85, 35.47], [-0.44, 2.99, 34.56], [-4.54, 7.14, 33.71], [0.22, 1.85, 33.12], [-5.26, 8.31, 32.31], [-6.17, 6.8, 31.43], [-5.86, 9.31, 30.72], [-0.35, 2.83, 29.59], [-4.47, 6.88, 29.09], [-4.58, 4.25, 47.1], [-2.96, 4.37, 46.12], [-0.68, 9.38, 45.29], [-3.64, 5.45, 44.65], [-5.44, 5.64, 43.78], [-2.24, 3.16, 42.9], [-4.73, 4.48, 42.36], [-2.94, 4.32, 41.47], [-0.74, 9.48, 40.56], [-3.66, 5.51, 40.07], [-5.44, 5.65, 39.17], [-2.23, 3.13, 38.26], [-4.73, 4.46, 37.77], [-2.94, 4.32, 36.87], [-0.74, 9.48, 35.96], [-3.66, 5.51, 35.47], [-5.44, 5.65, 34.56], [-2.22, 3.14, 33.68], [-4.67, 4.48, 33.14], [-2.83, 4.24, 32.19], [-0.7, 9.4, 31.36], [-3.54, 5.42, 30.8], [-5.39, 5.61, 30.16], [-2.15, 3.42, 29.07], [0.84, 6.91, 47.1], [2.46, 7.03, 46.12], [1.61, 5.4, 45.29], [-1.35, 1.47, 44.65], [-0.02, 8.3, 43.78], [-4.11, 12.45, 42.9], [0.68, 7.13, 42.36], [2.47, 6.97, 41.47], [1.55, 5.5, 40.56], [-1.37, 1.52, 40.07], [-0.02, 8.3, 39.17], [-4.1, 12.42, 38.26], [0.69, 7.11, 37.77], [2.47, 6.97, 36.87], [1.55, 5.5, 35.96], [-1.37, 1.52, 35.47], [-0.02, 8.3, 34.56], [-4.12, 12.46, 33.66], [0.63, 7.17, 33.06], [2.41, 7.04, 32.19], [1.57, 5.48, 31.36], [-1.36, 1.41, 30.55], [-0.17, 8.52, 29.61], [-3.82, 12.05, 29.07]], "largest_force_eV_per_A": 0.03}, "run_times": ["structure search with the learned potential PET-MAD and D3 (216 atoms): 502 s on 16 vCPUs (AMD EPYC).", "r²SCAN+rVV10 potentials and edges of a bulk crystal in our DFT code, 2 runs (4 to 6 atoms): 3 to 4 s each on 16 vCPUs (AMD EPYC).", "HSE06 band edges of a bulk crystal in our DFT code, 2 runs (4 to 6 atoms): 5 to 6 s each on 16 vCPUs (AMD EPYC, Intel Xeon).", "r²SCAN+rVV10 relaxation of a slab in our DFT code, 3 runs (96 to 216 atoms): 57 to 324 s each on 16 vCPUs (Intel Xeon).", "r²SCAN+rVV10 single point of a slab in our DFT code, 3 runs (96 to 216 atoms): 120 to 412 s each on 16 vCPUs (Intel Xeon)."]}